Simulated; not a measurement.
{"formula": "Ca3V2O3S4", "space_group": "P6_3", "property": "a calculation that gave no result", "of": {"calculation": "an absorption spectrum", "settings": {"gap": "HSE06", "wavelength": 589, "thickness": 500}}, "method": {"name": "an absorption spectrum, for the crystal as relaxed in r²SCAN", "program": "dft"}, "notes": ["The remaining notes are on the crystal's structure and ground state.", "r²SCAN can choose the wrong magnetic order, or give one to a crystal that really has none."], "caution": "The crystal's structure or ground state is in some doubt; see the notes after the results.", "structure": {"cell": {"a": 9.243, "c": 5.791}, "sites": [["Ca", "6c", 0.0582, 0.3765, 0], ["V", "2a", 0, 0, 0.2825], ["V", "2b", "1/3", "2/3", 0.6271], ["O", "6c", 0.1375, 0.5961, 0.7294], ["S", "2b", "1/3", "2/3", 0.2442], ["S", "6c", 0.0331, 0.2273, 0.5329]], "relaxed_in": "r²SCAN", "starting_structure": "a guess, made by putting other elements into another crystal's structure, and relaxing or resizing it with learned potentials"}, "ground_state": {"method": "r²SCAN", "program": "dft", "energy_above_hull_meV_per_atom": 28, "magnetic_order": "ferromagnetic", "kind_of_order_is_decided_in_this_method": false}, "notes_on_the_results": {"notes": ["It was stopped before it finished.", "The remaining notes are on the crystal's structure and ground state.", "The magnetic order is undecided, since the lowest states are too close to rank with confidence.", "A distortion to a lower symmetry shifts atoms by up to 0.01 Å, which is averaged out in the structure that is given.", "Without a U, the gap in r²SCAN of a compound with moments on an open d shell can be several times too narrow."]}, "run_times": {"this_calculation": ["r²SCAN single point with independent-particle optics, unfinished (24 atoms, 96 k-points, 135 empty bands, spin-polarised): 5.0 h on 16 vCPUs (AMD EPYC)."]}}